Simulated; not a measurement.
{"formula": "ScAgGa2", "space_group": "Pnma", "property": "plasma frequency and Fermi velocity", "method": {"name": "r²SCAN", "program": "The DFT code and BoltzTraP2 26.3.1", "known_error": "In our tests on 28 metals, its plasma frequencies missed the measured ones by 13% in the median and were mostly too high, most of all in the magnets Fe and FeSn, at 1.7 and 2.6 times the measured."}, "notes": ["BoltzTraP2 interpolated the bands from 900 irreducible k-points. The sums over the Fermi surface are at 300 K, without spin–orbit coupling. The plasma frequency is Drude's, unscreened. All electrons are taken to have one mean free path λ, which isn't calculated. Correlations that make electrons heavier are left out."], "caution": "Some of these results are doubtful; see the notes after them.", "structure": {"cell": {"a": 6.771, "b": 4.147, "c": 9.964}, "sites": [["Sc", "4c", 0.2241, 0.25, 0.1822], ["Ag", "4c", 0.4476, 0.25, 0.9068], ["Ga", "4c", 0.0641, 0.25, 0.8401], ["Ga", "4c", 0.3015, 0.25, 0.4683]], "relaxed_in": "r²SCAN", "starting_structure": "a guess, made by putting other elements into another crystal's structure, and relaxing or resizing it with learned potentials"}, "values": {"plasma_frequency_eV": 1.34, "rms_fermi_velocity_1e5_m_per_s": 3.29, "resistivity_times_mean_free_path_1e-16_ohm_m2": 101, "lowest_plasma_frequency_eV": 0.93, "highest_plasma_frequency_eV": 1.51, "resistivity_times_mean_free_path_along_best_axis_1e-16_ohm_m2": 81.5, "resistivity_times_mean_free_path_along_worst_axis_1e-16_ohm_m2": 168}, "ground_state": {"method": "r²SCAN", "program": "dft", "energy_above_hull_meV_per_atom": 5, "magnetic_order": "none"}, "notes_on_the_results": {"notes": ["The plasma frequency is 1.51 eV along a, 1.50 along b and 0.93 along c, with a root mean square of 1.34. On their own k-mesh, these sums have 0.11 states per eV and atom at the Fermi level.", "The resistivity times λ is 81.5 × 10⁻¹⁶ Ω m² along a, 87.0 along b and 168 along c, with a harmonic mean of 101.", "In this method it has few carriers, whose number rests on a slight overlap of the bands, so these figures are only rough."]}, "run_times": {"this_property": ["r²SCAN single point with band energies, 7 runs (16 atoms, 168 k-points): from 13 s (bands at 60 k-points) to 63 s (bands at 900 k-points) on 16 vCPUs (AMD EPYC), summing to 3.1 min.", "BoltzTraP2, band interpolation and Boltzmann transport, 4 runs (16 atoms): from 2 s (7 bands, 60 irreducible k-points) to 5 s (8 bands, 900 irreducible k-points) on 4 vCPUs (Intel Xeon), summing to 12 s.", "Together these used 51 vCPU-minutes."]}}